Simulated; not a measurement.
{"series": "Diffusion of Mn in place of Si, with one Si vacancy, along grain boundaries of MoSi2 (C11b)", "what_changes": "the boundary", "about": "These values are gathered from the members' own records, and the series may have further members that aren't given here. A pair of members is compared in the methods that have both. The methods disagree on it if two put it in opposite orders, each by more than any stated margin, and it's otherwise too close to tell if one is within that margin. Signs are counted likewise. A percentage is null where the mean size is within the margin. Agreement between methods doesn't show that they're right.", "quantities": [{"quantity": "migration barrier in the easiest direction, in eV", "methods_and_checks": ["r²SCAN forms and saddles in the DFT code, from a learned potential's search, with the other methods as single points on those structures, scaled to their own lattices. They're at 0 K, with one defect in a small periodic cell. Each migration barrier counts from the lowest state in its own cell, so a boundary that binds the mover can have a higher one than the crystal and still carry more. A migration barrier leaves out the cost of forming the defect. Antisites weren't sought beside a guest, while one of the host's own defects stands for any small group that was found with that atom less or more. Too few measurements could be compared to pass or fail our migration barriers in conducting compounds. The mean error of r²SCAN was 1.56 eV for 3 loosely measured activation energies of guests in films of TiN (205% of their size, with all of ours too high). Such measurements disagree widely, and a film may have open gaps between its grains."], "members": [{"member": "(211) twin boundary", "r²SCAN": 2.41, "PBEsol": 2.47, "RPBE": 2.28}, {"member": "(112)[1-10] symmetric tilt boundary", "r²SCAN": 2.15, "PBEsol": 1.96, "RPBE": 1.88}, {"member": "(114)[1-10] symmetric tilt boundary", "r²SCAN": 1.87, "PBEsol": 1.82, "RPBE": 1.69}], "agreement": {"margin": 0.05, "PBEsol against r²SCAN": {"on_each_member's_sign": {"agree": 3, "disagree": 0}, "on_each_pair's_order": {"agree": 3, "disagree": 0}, "mean_difference": -0.06, "mean_absolute_difference_as_percent_of_the_mean_size": 4.7, "mean_absolute_difference_in_changes_between_members_as_percent_of_their_mean_size": 46.3}, "RPBE against r²SCAN": {"on_each_member's_sign": {"agree": 3, "disagree": 0}, "on_each_pair's_order": {"agree": 3, "disagree": 0}, "mean_difference": -0.193, "mean_absolute_difference_as_percent_of_the_mean_size": 9.0, "mean_absolute_difference_in_changes_between_members_as_percent_of_their_mean_size": 25.9}}}, {"quantity": "segregation energy of the lowest state, in eV (negative where it's bound)", "methods_and_checks": [{"for": ["(211) twin boundary", "(114)[1-10] symmetric tilt boundary"], "about": "r²SCAN forms and saddles in the DFT code, from a learned potential's search, with the other methods as single points on those structures, scaled to their own lattices. They're at 0 K, with one defect in a small periodic cell. Each migration barrier counts from the lowest state in its own cell, so a boundary that binds the mover can have a higher one than the crystal and still carry more. A migration barrier leaves out the cost of forming the defect. Antisites weren't sought beside a guest, while one of the host's own defects stands for any small group that was found with that atom less or more. Too few measurements could be compared to pass or fail our migration barriers in conducting compounds. The mean error of r²SCAN was 1.56 eV for 3 loosely measured activation energies of guests in films of TiN (205% of their size, with all of ours too high). Such measurements disagree widely, and a film may have open gaps between its grains. The perfect crystal's energy, from which a segregation energy counts, is corrected to a cell of 432 sites, by a method's own change there, or else by that of r²SCAN (or RPBE, for RPBE+D4). In MoSi2 and WSi2 a defect's energy can converge slowly with the cell's size. So a weak binding's sign may differ at a lower coverage. "}, {"for": ["(112)[1-10] symmetric tilt boundary"], "about": "r²SCAN forms and saddles in the DFT code, from a learned potential's search, with the other methods as single points on those structures, scaled to their own lattices. They're at 0 K, with one defect in a small periodic cell. Each migration barrier counts from the lowest state in its own cell, so a boundary that binds the mover can have a higher one than the crystal and still carry more. A migration barrier leaves out the cost of forming the defect. Antisites weren't sought beside a guest, while one of the host's own defects stands for any small group that was found with that atom less or more. Too few measurements could be compared to pass or fail our migration barriers in conducting compounds. The mean error of r²SCAN was 1.56 eV for 3 loosely measured activation energies of guests in films of TiN (205% of their size, with all of ours too high). Such measurements disagree widely, and a film may have open gaps between its grains. In MoSi2 and WSi2 a defect's energy can converge slowly with the cell's size. So a weak binding's sign may differ at a lower coverage. For Si sites at this twin the two cells' errors mostly cancel, so the perfect crystal's usual cell is kept. "}], "members": [{"member": "(211) twin boundary", "r²SCAN": -2.31, "PBEsol": -2.27, "RPBE": -2.07}, {"member": "(112)[1-10] symmetric tilt boundary", "r²SCAN": -2.25, "PBEsol": -2.07, "RPBE": -1.95}, {"member": "(114)[1-10] symmetric tilt boundary", "r²SCAN": -3.47, "PBEsol": -4.29, "RPBE": -3.63}], "agreement": {"margin": 0.05, "PBEsol against r²SCAN": {"on_each_member's_sign": {"agree": 3, "disagree": 0}, "on_each_pair's_order": {"agree": 3, "disagree": 0}, "mean_difference": -0.2, "mean_absolute_difference_as_percent_of_the_mean_size": 13.0, "mean_absolute_difference_in_changes_between_members_as_percent_of_their_mean_size": 82.0}, "RPBE against r²SCAN": {"on_each_member's_sign": {"agree": 3, "disagree": 0}, "on_each_pair's_order": {"agree": 3, "disagree": 0}, "mean_difference": 0.127, "mean_absolute_difference_as_percent_of_the_mean_size": 8.7, "mean_absolute_difference_in_changes_between_members_as_percent_of_their_mean_size": 37.7}}}, {"quantity": "migration barrier in the easiest direction less the perfect crystal's, in eV", "methods_and_checks": ["r²SCAN forms and saddles in the DFT code, from a learned potential's search, with the other methods as single points on those structures, scaled to their own lattices. They're at 0 K, with one defect in a small periodic cell. Each migration barrier counts from the lowest state in its own cell, so a boundary that binds the mover can have a higher one than the crystal and still carry more. A migration barrier leaves out the cost of forming the defect. Antisites weren't sought beside a guest, while one of the host's own defects stands for any small group that was found with that atom less or more. Too few measurements could be compared to pass or fail our migration barriers in conducting compounds. The mean error of r²SCAN was 1.56 eV for 3 loosely measured activation energies of guests in films of TiN (205% of their size, with all of ours too high). Such measurements disagree widely, and a film may have open gaps between its grains."], "members": [{"member": "(211) twin boundary", "r²SCAN": 1.64, "PBEsol": 1.77, "RPBE": 1.6}, {"member": "(112)[1-10] symmetric tilt boundary", "r²SCAN": 1.38, "PBEsol": 1.26, "RPBE": 1.2}, {"member": "(114)[1-10] symmetric tilt boundary", "r²SCAN": 1.1, "PBEsol": 1.12, "RPBE": 1.01}], "agreement": {"margin": 0.05, "PBEsol against r²SCAN": {"on_each_member's_sign": {"agree": 3, "disagree": 0}, "on_each_pair's_order": {"agree": 3, "disagree": 0}, "mean_difference": 0.01, "mean_absolute_difference_as_percent_of_the_mean_size": 6.6, "mean_absolute_difference_in_changes_between_members_as_percent_of_their_mean_size": 46.3}, "RPBE against r²SCAN": {"on_each_member's_sign": {"agree": 3, "disagree": 0}, "on_each_pair's_order": {"agree": 3, "disagree": 0}, "mean_difference": -0.103, "mean_absolute_difference_as_percent_of_the_mean_size": 7.5, "mean_absolute_difference_in_changes_between_members_as_percent_of_their_mean_size": 25.9}}}, {"quantity": "activation energy of that mover's dilute flux in the easiest direction less the perfect crystal's, in eV (with the segregation energy counted)", "methods_and_checks": [{"for": ["(112)[1-10] symmetric tilt boundary"], "about": "r²SCAN forms and saddles in the DFT code, from a learned potential's search, with the other methods as single points on those structures, scaled to their own lattices. They're at 0 K, with one defect in a small periodic cell. Each migration barrier counts from the lowest state in its own cell, so a boundary that binds the mover can have a higher one than the crystal and still carry more. A migration barrier leaves out the cost of forming the defect. Antisites weren't sought beside a guest, while one of the host's own defects stands for any small group that was found with that atom less or more. Too few measurements could be compared to pass or fail our migration barriers in conducting compounds. The mean error of r²SCAN was 1.56 eV for 3 loosely measured activation energies of guests in films of TiN (205% of their size, with all of ours too high). Such measurements disagree widely, and a film may have open gaps between its grains. In MoSi2 and WSi2 a defect's energy can converge slowly with the cell's size. So a weak binding's sign may differ at a lower coverage. For Si sites at this twin the two cells' errors mostly cancel, so the perfect crystal's usual cell is kept. "}, {"for": ["(114)[1-10] symmetric tilt boundary"], "about": "r²SCAN forms and saddles in the DFT code, from a learned potential's search, with the other methods as single points on those structures, scaled to their own lattices. They're at 0 K, with one defect in a small periodic cell. Each migration barrier counts from the lowest state in its own cell, so a boundary that binds the mover can have a higher one than the crystal and still carry more. A migration barrier leaves out the cost of forming the defect. Antisites weren't sought beside a guest, while one of the host's own defects stands for any small group that was found with that atom less or more. Too few measurements could be compared to pass or fail our migration barriers in conducting compounds. The mean error of r²SCAN was 1.56 eV for 3 loosely measured activation energies of guests in films of TiN (205% of their size, with all of ours too high). Such measurements disagree widely, and a film may have open gaps between its grains. The perfect crystal's energy, from which a segregation energy counts, is corrected to a cell of 432 sites, by a method's own change there, or else by that of r²SCAN (or RPBE, for RPBE+D4). In MoSi2 and WSi2 a defect's energy can converge slowly with the cell's size. So a weak binding's sign may differ at a lower coverage. "}], "members": [{"member": "(112)[1-10] symmetric tilt boundary", "r²SCAN": -0.87, "PBEsol": -0.81, "RPBE": -0.75}, {"member": "(114)[1-10] symmetric tilt boundary", "r²SCAN": -2.38, "PBEsol": -3.18, "RPBE": -2.62}], "agreement": {"margin": 0.05, "PBEsol against r²SCAN": {"on_each_member's_sign": {"agree": 2, "disagree": 0}, "on_each_pair's_order": {"agree": 1, "disagree": 0}, "mean_difference": -0.37, "mean_absolute_difference_as_percent_of_the_mean_size": 26.5, "mean_absolute_difference_in_changes_between_members_as_percent_of_their_mean_size": 57.0}, "RPBE against r²SCAN": {"on_each_member's_sign": {"agree": 2, "disagree": 0}, "on_each_pair's_order": {"agree": 1, "disagree": 0}, "mean_difference": -0.06, "mean_absolute_difference_as_percent_of_the_mean_size": 11.1, "mean_absolute_difference_in_changes_between_members_as_percent_of_their_mean_size": 23.8}}}]}